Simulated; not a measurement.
{"formula": "Ca4Rh7Sn6", "space_group": "Im-3m", "property": "plasma frequency and Fermi velocity", "method": {"name": "r²SCAN", "program": "The DFT code and BoltzTraP2 26.3.1", "known_error": "In our tests on 28 metals, its plasma frequencies missed the measured ones by 13% in the median and were mostly too high, most of all in the magnets Fe and FeSn, at 1.7 and 2.6 times the measured."}, "notes": ["BoltzTraP2 interpolated the bands from 72 irreducible k-points. The sums over the Fermi surface are at 300 K, without spin–orbit coupling. The plasma frequency is Drude's, unscreened. All electrons are taken to have one mean free path λ, which isn't calculated. Correlations that make electrons heavier are left out."], "values": {"plasma_frequency_eV": 2.87, "rms_fermi_velocity_1e5_m_per_s": 4.26, "resistivity_times_mean_free_path_1e-16_ohm_m2": 26.6}, "structure": {"cell": {"a": 8.76}, "sites": [["Ca", "8c", 0.25, 0.25, 0.25], ["Rh", "2a", 0, 0, 0], ["Rh", "12d", 0.25, 0, 0.5], ["Sn", "12e", 0.3197, 0, 0]], "relaxed_in": "r²SCAN", "starting_structure": "a guess, made by putting other elements into another crystal's structure, and relaxing or resizing it with learned potentials"}, "ground_state": {"method": "r²SCAN", "program": "dft", "energy_above_hull_meV_per_atom": 0, "magnetic_order": "none"}, "notes_on_the_results": {"notes": ["On their own k-mesh, these sums have 0.34 states per eV and atom at the Fermi level."]}, "run_times": {"this_property": ["r²SCAN single point with band energies (17 atoms, 6×6×6 k-mesh, bands at 16 k-points): 23 s on 4 vCPUs (AMD EPYC).", "r²SCAN single point with band energies, 4 runs (17 atoms, 6×6×6 k-mesh): from 13 s (bands at 35 k-points) to 38 s (bands at 320 k-points) on 16 vCPUs (AMD EPYC), summing to 1.7 min.", "BoltzTraP2, band interpolation and Boltzmann transport, 3 runs (17 atoms, 9 bands): from 3 s (16 irreducible k-points) to 3 s (72 irreducible k-points) on 4 vCPUs (Intel Xeon), summing to 9 s.", "Together these used 29 vCPU-minutes."]}}